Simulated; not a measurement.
{"material": "Cmcm ZrSi₂(001) on I4₁/amd TiO₂(112)", "family": "metals on semiconductors and insulators", "design": {"substrate": "TiO2 I4_1/amd", "film": "ZrSi2", "fit": 1}, "method": "One abrupt interface between two stoichiometric slabs in vacuum, at 0 K, with the film strained to the substrate. Each crystal was relaxed beforehand in r²SCAN+rVV10 in VASP. The learned potential PET-MAD ranked its faces and endings, and with D3 chose the arrangement, and but for a ferromagnet set the film's thinning and inner displacements and each slab's far face, which DFT holds as they are. r²SCAN+rVV10 in our DFT code (PAW, 480 eV, dipole correction) relaxed up to 6 Å on each side of the interface, and the same atoms of each slab alone, for up to three pairs of endings. The values are those of the pair with the highest work of separation less what its two cuts cost in the potential. Band edges are those of the unstrained bulk crystals in HSE06, plus any spin–orbit shift from r²SCAN in VASP, lined up by the atoms' potentials in each slab's middle, and followed to the interface along any field there.", "check_against_measurements": {"summary": "The barriers were compared with published measurements on 249 pairs, whatever face was measured and with a pair's two barriers related by its measured gap, and were 0.45 eV off for electrons and 0.53 for holes (root mean square), with the largest misses on wide gaps. Their differences between two substrates under one metal beat predicting none, though for electrons only narrowly without the gaps of over 5 eV, but those between two metals on one substrate didn't: they were 0.44 eV off against 0.38, though 70% of those measured at 0.2 eV or more had the right sign. The works were compared with those of 62 pairs, mostly from liquid drops on ceramics or glass and then raised by 28% (the median by which the solid metals' calculated surface energies exceed their liquids' measured surface tensions), and were 0.76 J/m² too high on average, most of all on nitrides, SiC and diamond, and their differences were worse than predicting none (1.04 against 0.54 J/m²). The dipole is unchecked. Where two metals' barriers were calculated to differ by 0.65 eV or more, the measured difference was typically a third of that, so a ranking of metals is the calculation's, and may not hold in real contacts. The 25 electron barriers that were calculated at 0.6 eV or less, with 1.5 eV or more for holes, were 0.5 eV too low on average. About a fifth of the library was added after this comparison: most of its magnets, ordered alloys and semimetals, every crystal of over 24 atoms, and those with Pr, Nd or a noble gas. Eleven electron barriers with those metals, seven of them Cr's, were then 0.77 eV off, or 0.43 without Cr on BN, which was 2.2 eV too low. Three more were stopped unfinished.", "properties": {"electron barrier": {"bar": "missed, with an error in a change of substrate of 0.63 eV, against a bar of 0.40 and 1.31 for predicting no change", "least_change_taken_as_resolved": "0.65 eV"}, "hole barrier": {"bar": "missed, with an error in a change of substrate of 0.80 eV, against a bar of 0.40 and 1.71 for predicting no change", "least_change_taken_as_resolved": "0.8 eV"}}, "failed": {"a barrier's change between two metals on one substrate": "an error of 0.44 eV, against a bar of 0.40 and 0.38 for predicting no change", "work of separation": "an error in a change of 1.04 J/m², against a bar of 0.45 and 0.54 for predicting no change"}}, "warnings": ["Nothing tests whether the two crystals would react, or whether this interface could be grown. Other faces, endings or oxygen contents can give very different values."], "caution": "Some of these results are doubtful; see the notes after them.", "substrate": {"formula": "TiO2", "space_group": "I4_1/amd", "lattice_lengths_A": [3.785, 3.785, 9.516], "face": "(112)", "cells_in_the_ending": 1, "outer_planes_before_relaxing": "O₂, Ti₂ at 1.0 Å, O₂ at 1.9 Å, O₂ at 2.3 Å", "hse06_gap_eV": 3.59, "spin_orbit_coupling_included": false, "bare_ionisation_energy_eV": 8.76, "bare_electron_affinity_eV": 5.17}, "film": {"formula": "ZrSi2", "space_group": "Cmcm", "lattice_lengths_A": [3.682, 14.811, 3.664], "face": "(001)", "cells_in_the_ending": 1, "outer_planes_before_relaxing": "ZrSi₂, ZrSi₂ at 1.8 Å", "bare_work_function_eV": 4.45}, "fit": "4 cells of ZrSi₂(001) on 4 of TiO₂(112), with [100] along [3-1-1], in 116.9 Å² and 276 atoms; the film is strained by +4.6% and +2.5% in the plane and −2.0% along its normal", "values": {"electron_barrier_eV": 0.14, "hole_barrier_eV": 3.45, "work_of_separation_J_per_m2": 1.17, "shortest_distance_across_A": 1.69, "interface_dipole_eV": -0.86}, "standard_errors": {"electron_barrier_eV": 0.2, "hole_barrier_eV": 0.2}, "definitions": {"electron_barrier_eV": "The substrate's conduction edge less the Fermi level.", "hole_barrier_eV": "The Fermi level less the substrate's valence edge.", "work_of_separation_J_per_m2": "The energy to part the interface into two relaxed slabs, with the film still strained.", "shortest_distance_across_A": "The shortest distance between an atom of the substrate and one of the film.", "interface_dipole_eV": "How far joining raises the film's levels against the substrate's, from where a common vacuum level puts them.", "standard_errors": "Rough allowances for tied endings, a field in a slab or charge in r²SCAN's bands. They aren't statistical, and leave out the method's own error."}, "search": ["the learned potential PET-MAD, with D3's dispersion, relaxed 32 placings, and has a work of separation of 1.34 J/m² for this one", "TiO₂ ends, before relaxing and in one cell of its face, in O₂, Ti₂ at 1.0 Å, O₂ at 1.9 Å, O₂ at 2.3 Å", "ZrSi₂ ends, before relaxing and in one cell of its face, in ZrSi₂, ZrSi₂ at 1.8 Å"], "other_endings": [], "bonding": "shortest distance across 1.69 Å (Si–O, the film's atom first); contacts within 1.17 times their covalent radii and 0.7 Å of both atoms' shortest: Si–O 4.3 per nm² at 1.69–1.84 Å, Zr–O 4.3 per nm² at 2.04–2.37 Å, Si–Ti 2.6 per nm² at 2.67–2.78 Å", "structure": {"cell_A": [[5.353, 5.459, 0.0], [-10.706, 10.919, 0.0], [0.0, 0.0, 44.8]], "symbols": "O O Ti Ti O O O O Ti Ti O O O O Ti Ti O O O O Ti Ti O O O O Ti Ti O O O O Ti Ti O O O O Ti Ti O O O O Ti Ti O O O O Ti Ti O O O O Ti Ti O O O O Ti Ti O O O O Ti Ti O O O O Ti Ti O O O O Ti Ti O O O O Ti Ti O O O O Ti Ti O O O O Ti Ti O O O O Ti Ti O O O O Ti Ti O O O O Ti Ti O O O O Ti Ti O O O O Ti Ti O O O O Ti Ti O O O O Ti Ti O O O O Ti Ti O O O O Ti Ti O O O O Ti Ti O O O O Ti Ti O O O O Ti Ti O O O O Ti Ti O O O O Ti Ti O O O O Ti Ti O O Zr Si Si Zr Si Si Zr Si Si Zr Si Si Zr Si Si Zr Si Si Zr Si Si Zr Si Si Zr Si Si Zr Si Si Zr Si Si Zr Si Si Zr Si Si Zr Si Si Zr Si Si Zr Si Si Zr Si Si Zr Si Si Zr Si Si Zr Si Si Zr Si Si Zr Si Si Zr Si Si Zr Si Si Zr Si Si Zr Si Si Zr Si Si Zr Si Si", "substrate_atoms": 192, "positions_from_the_learned_potential_A": [[-1.26, 10.41, 7.06], [-0.08, 7.68, 7.06], [-1.13, 6.46, 8.05], [-0.22, 9.19, 8.05], [-5.29, 5.61, 9.04], [-1.41, 8.34, 9.04], [-4.02, 8.97, 9.3], [-2.67, 6.24, 9.3], [-3.93, 10.64, 10.32], [-2.76, 7.91, 10.33], [-2.67, 9.65, 11.29], [-4.03, 6.92, 11.29], [-1.36, 7.58, 11.68], [0.02, 10.31, 11.68], [-1.34, 9.29, 12.64], [-0.0, 6.56, 12.64], [0.0, 8.29, 13.61], [-1.34, 5.56, 13.61], [-4.01, 6.25, 14.0], [-2.68, 8.98, 14.0], [-4.01, 7.98, 14.97], [-2.68, 10.71, 14.97], [-2.68, 6.98, 15.94], [-4.01, 9.71, 15.94], [-1.34, 10.4, 16.33], [0.0, 7.67, 16.33], [-1.34, 6.67, 17.3], [0.0, 9.4, 17.3], [0.0, 5.67, 18.28], [-1.34, 8.4, 18.28], [-4.01, 9.08, 18.67], [-2.68, 6.35, 18.67], [-4.01, 10.81, 19.64], [-2.68, 8.08, 19.64], [-2.63, 9.82, 20.58], [-4.01, 7.08, 20.67], [-1.33, 7.74, 21.02], [0.02, 10.47, 21.04], [-1.36, 9.44, 21.96], [0.09, 6.84, 21.96], [-0.07, 8.46, 23.08], [-1.11, 5.8, 23.07], [-4.05, 6.46, 23.42], [-2.86, 9.14, 23.17], [-4.15, 8.16, 24.27], [-2.83, 10.87, 24.04], [-2.46, 7.48, 25.22], [-3.62, 9.73, 25.58], [-6.62, 10.41, 7.06], [-5.43, 7.68, 7.06], [-1.13, 11.92, 8.05], [-5.57, 9.19, 8.05], [-5.29, 11.07, 9.04], [-6.76, 8.34, 9.04], [-4.02, 14.43, 9.3], [-2.67, 11.7, 9.3], [-9.29, 10.64, 10.32], [-2.76, 13.37, 10.33], [-8.02, 9.65, 11.29], [-4.03, 12.38, 11.29], [-6.72, 7.58, 11.68], [-5.33, 10.31, 11.68], [-6.69, 9.29, 12.64], [-5.35, 6.56, 12.64], [-5.35, 8.29, 13.61], [-1.34, 11.02, 13.61], [-4.01, 11.71, 14.0], [-8.03, 8.98, 14.0], [-4.01, 13.44, 14.97], [-8.03, 10.71, 14.97], [-2.68, 12.44, 15.94], [-9.37, 9.71, 15.94], [-6.69, 10.4, 16.33], [-5.35, 7.67, 16.33], [-1.34, 12.13, 17.3], [-5.35, 9.4, 17.3], [-5.35, 5.67, 18.28], [-6.69, 8.4, 18.28], [-4.01, 14.54, 18.67], [-2.68, 11.81, 18.67], [-9.37, 10.81, 19.64], [-2.68, 13.54, 19.64], [-8.03, 9.79, 20.6], [-4.03, 12.53, 20.64], [-6.7, 7.72, 21.01], [-5.33, 10.43, 21.01], [-6.72, 9.49, 21.92], [-5.37, 6.73, 21.95], [-5.53, 8.45, 23.08], [-1.33, 11.14, 23.0], [-4.22, 11.74, 23.34], [-8.13, 9.17, 23.28], [-4.03, 13.58, 24.29], [-8.03, 10.84, 24.23], [-2.65, 12.48, 25.08], [-9.12, 9.7, 25.48], [4.09, 4.95, 7.06], [-5.43, 13.14, 7.06], [-6.48, 11.92, 8.05], [-5.57, 14.65, 8.05], [0.07, 0.15, 9.04], [-6.76, 13.8, 9.04], [1.33, 3.52, 9.3], [-8.03, 11.7, 9.3], [1.42, 5.18, 10.32], [-8.11, 13.37, 10.33], [2.69, 4.19, 11.29], [1.33, 1.46, 11.29], [-6.72, 13.04, 11.68], [-5.33, 15.77, 11.68], [-6.69, 14.75, 12.64], [-5.35, 12.02, 12.64], [-5.35, 13.75, 13.61], [-6.69, 11.02, 13.61], [-9.37, 11.71, 14.0], [2.68, 3.52, 14.0], [1.34, 2.52, 14.97], [2.68, 5.25, 14.97], [-8.03, 12.44, 15.94], [1.34, 4.25, 15.94], [4.01, 4.94, 16.33], [-5.35, 13.13, 16.33], [-6.69, 12.13, 17.3], [-5.35, 14.86, 17.3], [-5.35, 11.13, 18.28], [-6.69, 13.86, 18.28], [1.34, 3.62, 18.67], [-8.03, 11.81, 18.67], [1.34, 5.35, 19.64], [-8.03, 13.54, 19.64], [2.65, 4.35, 20.7], [1.39, 1.6, 20.72], [-6.67, 13.27, 20.97], [-5.33, 15.96, 21.04], [-6.66, 14.98, 22.0], [-5.44, 12.21, 21.88], [-5.41, 13.85, 23.02], [-6.81, 11.2, 22.81], [-9.26, 12.09, 23.62], [2.8, 3.72, 23.53], [1.25, 3.05, 24.29], [2.81, 5.58, 24.36], [-6.67, 11.09, 25.52], [1.06, 4.86, 24.93], [-1.26, 4.95, 7.06], [-0.08, 2.22, 7.06], [4.23, 6.46, 8.05], [-0.22, 3.73, 8.05], [0.07, 5.61, 9.04], [-1.41, 2.88, 9.04], [1.33, 8.97, 9.3], [2.68, 6.24, 9.3], [-3.93, 5.18, 10.32], [2.59, 7.91, 10.33], [-2.67, 4.19, 11.29], [1.33, 6.92, 11.29], [-1.36, 2.12, 11.68], [0.02, 4.85, 11.68], [-1.34, 3.83, 12.64], [-0.0, 1.1, 12.64], [-0.0, 2.83, 13.61], [4.01, 5.56, 13.61], [1.34, 6.25, 14.0], [-2.68, 3.52, 14.0], [1.34, 7.98, 14.97], [-2.68, 5.25, 14.97], [2.68, 6.98, 15.94], [-4.01, 4.25, 15.94], [-1.34, 4.94, 16.33], [-0.0, 2.21, 16.33], [4.01, 6.67, 17.3], [0.0, 3.94, 17.3], [-0.0, 0.21, 18.28], [-1.34, 2.94, 18.28], [1.34, 9.08, 18.67], [2.68, 6.35, 18.67], [-4.01, 5.35, 19.64], [2.68, 8.08, 19.64], [-2.65, 4.36, 20.61], [1.33, 7.11, 20.57], [-1.32, 2.31, 21.08], [-0.01, 5.05, 21.03], [-1.36, 4.08, 21.94], [0.05, 1.34, 22.04], [-0.14, 3.04, 23.08], [4.23, 5.68, 23.06], [1.56, 6.61, 23.18], [-2.85, 4.07, 23.29], [1.54, 8.21, 24.13], [-2.47, 5.79, 24.23], [3.19, 7.44, 24.81], [-2.09, 4.74, 25.72], [-5.73, 9.3, 37.45], [1.06, 2.4, 37.74], [-5.87, 12.15, 37.39], [-7.52, 13.84, 35.87], [-3.81, 10.07, 35.74], [-7.31, 10.9, 35.81], [-5.77, 9.33, 33.96], [1.31, 2.1, 33.99], [-5.97, 12.25, 33.95], [-7.49, 13.81, 32.19], [-3.83, 10.09, 32.19], [-7.3, 10.9, 32.19], [-5.75, 9.33, 30.39], [1.3, 2.11, 30.4], [-5.97, 12.23, 30.44], [-7.5, 13.81, 28.54], [-3.73, 9.96, 28.63], [-7.3, 10.95, 28.61], [-5.67, 9.5, 26.89], [1.11, 2.17, 26.71], [-5.94, 12.29, 26.62], [-1.72, 2.47, 37.45], [-5.64, 6.49, 37.74], [-1.85, 5.33, 37.39], [-3.51, 7.02, 35.87], [0.21, 3.24, 35.74], [-3.3, 4.08, 35.81], [-1.75, 2.5, 33.96], [-5.38, 6.19, 33.99], [-1.95, 5.42, 33.95], [-3.48, 6.98, 32.19], [0.19, 3.27, 32.19], [-3.28, 4.07, 32.19], [-1.75, 2.47, 30.42], [-5.42, 6.22, 30.37], [-1.94, 5.39, 30.44], [-3.47, 7.01, 28.67], [0.17, 3.22, 28.61], [-3.37, 3.95, 28.59], [-1.78, 2.37, 26.8], [-5.35, 6.7, 26.56], [-1.78, 5.18, 27.31], [-3.06, 12.03, 37.45], [3.73, 5.13, 37.74], [-8.55, 9.42, 37.39], [-10.2, 11.11, 35.87], [-6.48, 7.34, 35.74], [-4.63, 13.63, 35.81], [-3.09, 12.05, 33.96], [3.99, 4.83, 33.99], [-8.64, 9.52, 33.95], [-10.17, 11.08, 32.19], [-6.5, 7.36, 32.19], [-4.62, 13.62, 32.19], [-3.08, 12.04, 30.39], [3.99, 4.8, 30.41], [-8.64, 9.51, 30.37], [-10.21, 11.13, 28.63], [-6.43, 7.39, 28.53], [-4.66, 13.68, 28.67], [-3.17, 12.02, 27.02], [3.86, 4.95, 26.72], [-8.6, 9.41, 27.09], [0.96, 5.2, 37.45], [-2.96, 9.22, 37.74], [0.82, 8.06, 37.39], [-0.83, 9.75, 35.87], [2.88, 5.97, 35.74], [-0.62, 6.81, 35.81], [0.92, 5.23, 33.96], [-2.71, 8.92, 33.99], [0.72, 8.15, 33.95], [-0.8, 9.71, 32.19], [2.86, 6.0, 32.19], [-0.61, 6.8, 32.19], [0.92, 5.23, 30.4], [-2.67, 8.92, 30.41], [0.72, 8.15, 30.42], [-0.83, 9.77, 28.46], [2.91, 5.95, 28.65], [-0.54, 6.9, 28.52], [1.03, 5.13, 26.95], [-2.53, 8.59, 26.56], [0.75, 8.12, 26.76]], "relaxed_positions_A": [[-1.26, 10.41, 7.06], [-0.08, 7.68, 7.06], [-1.13, 6.46, 8.05], [-0.22, 9.19, 8.05], [-5.29, 5.61, 9.04], [-1.41, 8.34, 9.04], [-4.02, 8.97, 9.3], [-2.67, 6.24, 9.3], [-3.93, 10.64, 10.32], [-2.76, 7.91, 10.33], [-2.67, 9.65, 11.29], [-4.03, 6.92, 11.29], [-1.36, 7.58, 11.68], [0.02, 10.31, 11.68], [-1.34, 9.29, 12.64], [0.0, 6.56, 12.64], [0.0, 8.29, 13.61], [-1.34, 5.56, 13.61], [-4.01, 6.25, 14.0], [-2.68, 8.98, 14.0], [-4.01, 7.98, 14.97], [-2.68, 10.71, 14.97], [-2.68, 6.98, 15.94], [-4.01, 9.71, 15.94], [-1.34, 10.4, 16.33], [0.0, 7.67, 16.33], [-1.34, 6.67, 17.3], [0.0, 9.4, 17.3], [0.0, 5.67, 18.28], [-1.34, 8.4, 18.28], [-4.01, 9.08, 18.67], [-2.68, 6.35, 18.67], [-4.01, 10.81, 19.64], [-2.68, 8.08, 19.64], [-2.64, 9.82, 20.6], [-4.01, 7.08, 20.67], [-1.31, 7.75, 21.02], [0.03, 10.47, 21.05], [-1.34, 9.46, 21.94], [0.06, 6.83, 21.95], [-0.07, 8.46, 23.08], [-1.13, 5.79, 23.08], [-4.05, 6.44, 23.43], [-2.81, 9.13, 23.21], [-4.09, 8.17, 24.17], [-2.79, 10.86, 24.1], [-2.52, 7.4, 25.28], [-3.77, 9.57, 25.6], [-6.62, 10.41, 7.06], [-5.43, 7.68, 7.06], [-1.13, 11.92, 8.05], [-5.57, 9.19, 8.05], [-5.29, 11.07, 9.04], [-6.76, 8.34, 9.04], [-4.02, 14.43, 9.3], [-2.67, 11.7, 9.3], [-9.29, 10.64, 10.32], [-2.76, 13.37, 10.33], [-8.02, 9.65, 11.29], [-4.03, 12.38, 11.29], [-6.72, 7.58, 11.68], [-5.33, 10.31, 11.68], [-6.69, 9.29, 12.64], [-5.35, 6.56, 12.64], [-5.35, 8.29, 13.61], [-1.34, 11.02, 13.61], [-4.01, 11.71, 14.0], [-8.03, 8.98, 14.0], [-4.01, 13.44, 14.97], [-8.03, 10.71, 14.97], [-2.68, 12.44, 15.94], [-9.37, 9.71, 15.94], [-6.69, 10.4, 16.33], [-5.35, 7.67, 16.33], [-1.34, 12.13, 17.3], [-5.35, 9.4, 17.3], [-5.35, 5.67, 18.28], [-6.69, 8.4, 18.28], [-4.01, 14.54, 18.67], [-2.68, 11.81, 18.67], [-9.37, 10.81, 19.64], [-2.68, 13.54, 19.64], [-8.04, 9.8, 20.61], [-4.02, 12.53, 20.64], [-6.71, 7.72, 21.02], [-5.34, 10.44, 21.0], [-6.72, 9.49, 21.92], [-5.39, 6.73, 21.93], [-5.53, 8.46, 23.08], [-1.32, 11.15, 23.02], [-4.13, 11.74, 23.31], [-8.13, 9.19, 23.3], [-4.01, 13.56, 24.29], [-8.0, 10.84, 24.24], [-2.69, 12.44, 25.14], [-9.11, 9.69, 25.49], [4.09, 4.95, 7.06], [-5.43, 13.14, 7.06], [-6.48, 11.92, 8.05], [-5.57, 14.65, 8.05], [0.07, 0.15, 9.04], [-6.76, 13.8, 9.04], [1.33, 3.52, 9.3], [-8.03, 11.7, 9.3], [1.42, 5.18, 10.32], [-8.11, 13.37, 10.33], [2.69, 4.19, 11.29], [1.33, 1.46, 11.29], [-6.72, 13.04, 11.68], [-5.33, 15.77, 11.68], [-6.69, 14.75, 12.64], [-5.35, 12.02, 12.64], [-5.35, 13.75, 13.61], [-6.69, 11.02, 13.61], [-9.37, 11.71, 14.0], [2.68, 3.52, 14.0], [1.34, 2.52, 14.97], [2.68, 5.25, 14.97], [-8.03, 12.44, 15.94], [1.34, 4.25, 15.94], [4.01, 4.94, 16.33], [-5.35, 13.13, 16.33], [-6.69, 12.13, 17.3], [-5.35, 14.86, 17.3], [-5.35, 11.13, 18.28], [-6.69, 13.86, 18.28], [1.34, 3.62, 18.67], [-8.03, 11.81, 18.67], [1.34, 5.35, 19.64], [-8.03, 13.54, 19.64], [2.66, 4.36, 20.7], [1.39, 1.61, 20.71], [-6.67, 13.26, 20.99], [-5.33, 15.96, 21.06], [-6.66, 14.96, 21.99], [-5.41, 12.21, 21.89], [-5.41, 13.84, 23.05], [-6.76, 11.2, 22.86], [-9.24, 12.08, 23.65], [2.78, 3.72, 23.51], [1.26, 3.04, 24.29], [2.79, 5.59, 24.33], [-6.69, 11.06, 25.58], [1.09, 4.8, 25.0], [-1.26, 4.95, 7.06], [-0.08, 2.22, 7.06], [4.23, 6.46, 8.05], [-0.22, 3.73, 8.05], [0.07, 5.61, 9.04], [-1.41, 2.88, 9.04], [1.33, 8.97, 9.3], [2.68, 6.24, 9.3], [-3.93, 5.18, 10.32], [2.59, 7.91, 10.33], [-2.67, 4.19, 11.29], [1.33, 6.92, 11.29], [-1.36, 2.12, 11.68], [0.02, 4.85, 11.68], [-1.34, 3.83, 12.64], [0.0, 1.1, 12.64], [0.0, 2.83, 13.61], [4.01, 5.56, 13.61], [1.34, 6.25, 14.0], [-2.68, 3.52, 14.0], [1.34, 7.98, 14.97], [-2.68, 5.25, 14.97], [2.68, 6.98, 15.94], [-4.01, 4.25, 15.94], [-1.34, 4.94, 16.33], [0.0, 2.21, 16.33], [4.01, 6.67, 17.3], [0.0, 3.94, 17.3], [0.0, 0.21, 18.28], [-1.34, 2.94, 18.28], [1.34, 9.08, 18.67], [2.68, 6.35, 18.67], [-4.01, 5.35, 19.64], [2.68, 8.08, 19.64], [-2.66, 4.35, 20.62], [1.34, 7.1, 20.6], [-1.33, 2.31, 21.1], [-0.02, 5.06, 21.04], [-1.37, 4.08, 21.95], [0.05, 1.33, 22.03], [-0.12, 3.05, 23.09], [4.23, 5.68, 23.1], [1.54, 6.58, 23.22], [-2.85, 4.03, 23.33], [1.49, 8.19, 24.17], [-2.49, 5.73, 24.26], [3.11, 7.4, 24.92], [-2.02, 4.73, 25.77], [-5.76, 9.31, 37.56], [1.03, 2.41, 37.85], [-5.9, 12.16, 37.5], [-7.55, 13.85, 35.98], [-3.84, 10.08, 35.84], [-7.34, 10.91, 35.91], [-5.8, 9.34, 34.06], [1.28, 2.11, 34.09], [-6.0, 12.26, 34.05], [-7.53, 13.82, 32.29], [-3.86, 10.1, 32.29], [-7.33, 10.91, 32.29], [-5.77, 9.32, 30.49], [1.27, 2.13, 30.5], [-6.0, 12.25, 30.48], [-7.56, 13.83, 28.62], [-3.78, 10.0, 28.66], [-7.3, 10.97, 28.64], [-5.72, 9.42, 26.96], [1.08, 2.14, 26.8], [-5.97, 12.26, 26.73], [-1.75, 2.48, 37.56], [-5.67, 6.5, 37.85], [-1.89, 5.34, 37.5], [-3.54, 7.03, 35.98], [0.18, 3.25, 35.84], [-3.33, 4.09, 35.91], [-1.78, 2.51, 34.06], [-5.41, 6.2, 34.09], [-1.98, 5.43, 34.05], [-3.51, 7.0, 32.29], [0.16, 3.28, 32.29], [-3.32, 4.08, 32.29], [-1.78, 2.47, 30.5], [-5.47, 6.23, 30.49], [-1.98, 5.4, 30.5], [-3.53, 7.0, 28.76], [0.15, 3.23, 28.69], [-3.41, 3.97, 28.66], [-1.8, 2.46, 26.87], [-5.41, 6.58, 26.7], [-1.89, 5.25, 27.37], [-3.09, 12.04, 37.56], [3.7, 5.14, 37.85], [-8.58, 9.43, 37.5], [-10.23, 11.12, 35.98], [-6.51, 7.35, 35.84], [-4.67, 13.64, 35.91], [-3.12, 12.06, 34.06], [3.96, 4.84, 34.09], [-8.68, 9.53, 34.05], [-10.2, 11.09, 32.29], [-6.54, 7.37, 32.29], [-4.65, 13.63, 32.29], [-3.1, 12.06, 30.49], [3.91, 4.85, 30.49], [-8.66, 9.54, 30.45], [-10.26, 11.15, 28.7], [-6.45, 7.37, 28.66], [-4.72, 13.68, 28.73], [-3.17, 12.1, 27.12], [3.83, 4.95, 26.79], [-8.68, 9.48, 27.14], [0.93, 5.21, 37.56], [-2.99, 9.23, 37.85], [0.79, 8.07, 37.5], [-0.86, 9.76, 35.98], [2.85, 5.98, 35.84], [-0.65, 6.82, 35.91], [0.89, 5.24, 34.06], [-2.74, 8.93, 34.09], [0.69, 8.16, 34.05], [-0.83, 9.72, 32.29], [2.83, 6.01, 32.29], [-0.64, 6.81, 32.29], [0.91, 5.24, 30.48], [-2.74, 8.97, 30.48], [0.68, 8.17, 30.49], [-0.87, 9.75, 28.49], [2.86, 5.99, 28.68], [-0.59, 6.88, 28.63], [0.95, 5.12, 27.0], [-2.67, 8.51, 26.62], [0.68, 8.12, 26.83]], "largest_force_eV_per_A": 0.023}, "notes_on_the_results": {"known_limit": "The crystals have begun to react or mix, which the values include, where atoms have lost at least half of their shortest bonds to their own crystal and are bonded to the other: 2 O of TiO₂ (from Ti to Si). Against measurements of liquid metals on crystals with a gap, this method's works of separation did worse than predicting no change. They are those of ideal, clean faces, and can be many times the measured ones, above all on diamond, SiC and nitrides. Our DFT code often warns that a k-mesh, which is shifted off Γ, lacks the crystal's symmetry. For 107 bulk crystals with that warning, the HSE06 gaps were within 0.1 eV of VASP's. Its effect on the slabs is untested.", "warnings": ["The Fermi level has reached r²SCAN's own conduction band, whose carriers hold it back, so the barriers are less sure. The edges are read just behind the relaxed atoms.", "The interface has rearranged, moving an atom of O in TiO₂ by 2.1 Å. The work includes that, and another search could end elsewhere."]}, "run_times": ["structure search with the learned potential PET-MAD and D3 (276 atoms): 997 s on 16 vCPUs (AMD EPYC).", "r²SCAN+rVV10 potentials and edges of a bulk crystal in our DFT code (6 atoms): 7 s on 16 vCPUs (Intel Xeon).", "HSE06 band edges of a bulk crystal in our DFT code (6 atoms): 8 s on 16 vCPUs (AMD EPYC).", "r²SCAN+rVV10 relaxation of a slab in our DFT code, 3 runs (84 to 276 atoms): 104 to 1,195 s each on 16 vCPUs (AMD EPYC, Intel Xeon).", "r²SCAN+rVV10 single point of a slab in our DFT code (276 atoms): 204 s on 60 vCPUs (AMD EPYC).", "r²SCAN+rVV10 single point of a slab in our DFT code, 2 runs (84 to 192 atoms): 44 to 151 s each on 16 vCPUs (Intel Xeon)."]}